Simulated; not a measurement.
{"series": "Adsorption of the disubstituted silanes, SiH2X2, on Ir(111), with a quarter layer of O in fcc hollows (2×2)", "what_changes": "the group X", "about": "These values are gathered from the members' own records, and the series may have further members that aren't given here. A pair of members is compared in the methods that have both. The methods disagree on it if two put it in opposite orders, each by more than any stated margin, and it's otherwise too close to tell if one is within that margin. Signs are counted likewise. A percentage is null where the mean size is within the margin. Agreement between methods doesn't show that they're right.", "quantities": [{"quantity": "adsorption energy, in eV", "methods_and_checks": ["Plane-wave PAW DFT, with one adsorbate in a periodic slab's cell. A learned potential proposed the poses, r²SCAN+rVV10 relaxed the best, and the other functionals took its lowest structure, which they relaxed again on metals and left as it was elsewhere, so another form may be lower in them. Each value is for the lowest structure found in which the adsorbate stays whole, counted from the clean slab and the free adsorbate, and is negative for binding. A member that reacted in every start, or in effect in its lowest structure, is missing. Reactions weren't searched for and no barrier was calculated, so a member with no remark on a lower product may be only metastable too. Members can also differ in their cell, as each one's coverage shows, and unlike surfaces in their slab's thickness and in how fully they're ended."], "members": [{"member": "SiH2Cl2", "note": "1.0 per nm²; Cl bonded to the surface's Ir at 2.54 Å; the search also met a lower product of a reaction, at -3.30 eV in r²SCAN+rVV10; its class is unchecked against measurements", "r²SCAN+rVV10": -0.73, "rev-vdW-DF2": -0.58, "vdW-DF2": -0.4}, {"member": "SiH2I2", "note": "1.0 per nm²; I bonded to the surface's Ir at 2.65 Å; the search also met a lower product of a reaction, at -4.51 eV in r²SCAN+rVV10; its class is unchecked against measurements", "r²SCAN+rVV10": -1.39, "rev-vdW-DF2": -1.21}, {"member": "SiH2(NMe2)2", "note": "1.0 per nm²; H bonded to the surface's Ir at 1.67 Å; the search also met a lower product of a reaction, at -4.82 eV in r²SCAN+rVV10; its class is unchecked against measurements", "r²SCAN+rVV10": -1.83, "rev-vdW-DF2": -1.55, "vdW-DF2": -1.19}], "agreement": {"margin": 0.05, "all methods": {"on_each_member's_sign": {"agree": 3, "disagree": 0}, "on_each_pair's_order": {"agree": 3, "disagree": 0}}, "rev-vdW-DF2 against r²SCAN+rVV10": {"on_each_member's_sign": {"agree": 3, "disagree": 0}, "on_each_pair's_order": {"agree": 3, "disagree": 0}, "mean_difference": 0.203, "mean_absolute_difference_as_percent_of_the_mean_size": 15.4, "mean_absolute_difference_in_changes_between_members_as_percent_of_their_mean_size": 11.8}, "vdW-DF2 against r²SCAN+rVV10": {"on_each_member's_sign": {"agree": 2, "disagree": 0}, "on_each_pair's_order": {"agree": 1, "disagree": 0}, "mean_difference": 0.485, "mean_absolute_difference_as_percent_of_the_mean_size": 37.9, "mean_absolute_difference_in_changes_between_members_as_percent_of_their_mean_size": 28.2}}}]}